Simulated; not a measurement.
{"formula": "La5NiZn2", "space_group": "Pbam", "property": "Bader charges", "method": {"name": "r²SCAN, with Bader's analysis of the density", "program": "our DFT code", "known_error": "In our tests on over 100 crystals, our DFT code's and VASP's mean charges of an element differed by 0.01 e in the median, and by about 0.3 e at most, in perchlorates, where our DFT code's match a calculation with all the electrons."}, "notes": ["Sites are numbered by element in the order of the structure's list, and are given only where an element's atoms differ by 0.05 e or more.", "A Bader charge is not an oxidation state: in a salt it's usually smaller, and in an alloy it also counts how the atoms share the space.", "Our own script averages the atoms' charges, and gives any maximum of the density on a bond between two like atoms of a non-metal or metalloid to those atoms.", "Electrons between the atoms, as in an electride, count as an atom's unless the density has a maximum there."], "structure": {"cell": {"a": 7.977, "b": 11.504, "c": 5.046}, "sites": [["La", "2a", 0, 0, 0], ["La", "4g", 0.1484, 0.3066, 0], ["La", "4h", 0.1691, 0.5975, 0.5], ["Ni", "2c", 0, 0.5, 0], ["Zn", "4h", 0.071, 0.8568, 0.5]], "relaxed_in": "r²SCAN", "starting_structure": "a guess, made by putting other elements into a known structure and scaling its cell"}, "values": {"mean_charges_e": {"La": 0.95, "Ni": -1.76, "Zn": -1.49}, "charges_of_unlike_sites_e": {"La1": 0.84, "La2": 0.92, "La3": 1.02}, "mean_basin_volumes_Å3": {"La": 28.1, "Ni": 28.0, "Zn": 31.6}}, "ground_state": {"method": "r²SCAN", "program": "our DFT code", "energy_above_hull_meV_per_atom": 30, "magnetic_order": "none"}, "run_times": {"this_property": ["Our DFT code, r²SCAN single point with Bader charges (16 atoms, 210 k-points): 23 s on 16 vCPUs (AMD EPYC)."]}}